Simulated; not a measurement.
{"formula": "Y2Au6In", "space_group": "P-3m1", "property": "plasma frequency and Fermi velocity", "method": {"name": "r²SCAN", "program": "The DFT code and BoltzTraP2 26.3.1", "known_error": "In our tests on 28 metals, its plasma frequencies missed the measured ones by 13% in the median and were mostly too high, most of all in the magnets Fe and FeSn, at 1.7 and 2.6 times the measured."}, "notes": ["BoltzTraP2 interpolated the bands from 935 irreducible k-points. The sums over the Fermi surface are at 300 K, without spin–orbit coupling. The plasma frequency is Drude's, unscreened. All electrons are taken to have one mean free path λ, which isn't calculated. Correlations that make electrons heavier are left out."], "values": {"plasma_frequency_eV": 4.66, "rms_fermi_velocity_1e5_m_per_s": 6.85, "resistivity_times_mean_free_path_1e-16_ohm_m2": 16.8, "lowest_plasma_frequency_eV": 4.12, "highest_plasma_frequency_eV": 4.91, "resistivity_times_mean_free_path_along_best_axis_1e-16_ohm_m2": 15.9, "resistivity_times_mean_free_path_along_worst_axis_1e-16_ohm_m2": 19.0}, "structure": {"cell": {"a": 6.4, "c": 5.366}, "sites": [["Y", "2d", "1/3", "2/3", 0.1694], ["Au", "6i", 0.188, 0.812, 0.6782], ["In", "1a", 0, 0, 0]], "relaxed_in": "r²SCAN", "starting_structure": "a guess, made by putting other elements into a known structure and scaling its cell"}, "ground_state": {"method": "r²SCAN", "program": "dft", "energy_above_hull_meV_per_atom": 89, "magnetic_order": "none"}, "notes_on_the_results": {"notes": ["The plasma frequency is 4.91 eV in the ab plane and 4.12 along c, with a root mean square of 4.66. On their own k-mesh, these sums have 0.37 states per eV and atom at the Fermi level.", "The resistivity times λ is 15.9 × 10⁻¹⁶ Ω m² in the ab plane and 19.0 along c, with a harmonic mean of 16.8."]}, "run_times": {"this_property": ["r²SCAN single point with band energies (9 atoms, 252 k-points, bands at 62 k-points): 18 s on 4 vCPUs (AMD EPYC).", "r²SCAN single point with band energies, 6 runs (9 atoms, 252 k-points): from 12 s (bands at 395 k-points) to 22 s (bands at 935 k-points) on 16 vCPUs (AMD EPYC), summing to 99 s.", "BoltzTraP2, band interpolation and Boltzmann transport, 4 runs (9 atoms, 6 bands): from 7 s (62 irreducible k-points) to 11 s (935 irreducible k-points) on 4 vCPUs, summing to 34 s.", "Together these used 30 vCPU-minutes."]}}